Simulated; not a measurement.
{"series": "Pairs of Si on a site of C with a defect between the sites in 4H-SiC, at the charge +1", "what_changes": "the partner", "about": "These values are gathered from the members' own records, and the series may have further members that aren't given here. A pair of members is compared in the methods that have both. The methods disagree on it if two put it in opposite orders, each by more than any stated margin, and it's otherwise too close to tell if one is within that margin. Signs are counted likewise. A percentage is null where the mean size is within the margin. Agreement between methods doesn't show that they're right.", "quantities": [{"quantity": "the relaxation volume with the Fermi level tied to the conduction band's edge, in Å³", "methods_and_checks": ["Plane-wave PAW DFT, from supercells' stresses, with each method on its own lattice. Against measurements, and as a share of their mean size, HSE06 missed the volumes of 12 dopants in Si, Ge, GaAs and diamond by 20% on average, the pressure shifts of 16 levels in Si, Ge, GaAs and InP by 19%, and the traceless dipoles of 6 defects in Si and diamond by 26%, with every clear sign right. Most of those levels' shifts are largely the band's own. No other host was checked, and so no oxide or nitride."], "members": [{"member": "an interstitial F", "HSE06": 22.6, "DD-r²SCAN": 22.8, "r²SCAN": 23.2}, {"member": "an interstitial H", "HSE06": 16.0, "DD-r²SCAN": 16.3, "r²SCAN": 16.4}, {"member": "an interstitial N", "note": "At the charge -1 the two parts aren't bonded to each other, but lie on opposite sides of one Si.", "HSE06": 18.1, "DD-r²SCAN": 18.6, "r²SCAN": 18.8}], "agreement": {"margin": 0.7, "all methods": {"on_each_member's_sign": {"agree": 3, "disagree": 0}, "on_each_pair's_order": {"agree": 3, "disagree": 0}}, "DD-r²SCAN against HSE06": {"on_each_member's_sign": {"agree": 3, "disagree": 0}, "on_each_pair's_order": {"agree": 3, "disagree": 0}, "mean_difference": 0.333, "mean_absolute_difference_as_percent_of_the_mean_size": 1.8, "mean_absolute_difference_in_changes_between_members_as_percent_of_their_mean_size": 4.5}, "r²SCAN against HSE06": {"on_each_member's_sign": {"agree": 3, "disagree": 0}, "on_each_pair's_order": {"agree": 3, "disagree": 0}, "mean_difference": 0.567, "mean_absolute_difference_as_percent_of_the_mean_size": 3.0, "mean_absolute_difference_in_changes_between_members_as_percent_of_their_mean_size": 4.5}}}]}